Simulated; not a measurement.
{"material": "Fm-3m CaTe(100) on F-43m ZnTe(110)", "family": "junctions of semiconductors and insulators", "design": {"substrate": "ZnTe", "film": "CaTe", "fit": 1}, "method": "One abrupt interface between two stoichiometric slabs in vacuum, at 0 K, with the film strained to the substrate. Indices are on the axes of each space group's standard setting. Each crystal was relaxed beforehand in r²SCAN+rVV10 in VASP. The learned potential PET-MAD ranked its faces and endings, and with D3 chose the arrangement, and but for magnetic metals and some other magnets set the film's thinning and inner displacements and each slab's far face, which DFT holds as they are. r²SCAN+rVV10 in our DFT code (PAW, 480 eV, dipole correction) relaxed up to 6 Å on each side of the interface, and the same atoms of each slab alone, for up to three pairs of endings. The values are those of the pair with the highest work of separation less the cost of its two cuts, which is the potential's less what the bare slabs gain in DFT. Band edges are those of the unstrained bulk crystals in HSE06, plus any spin–orbit shift from r²SCAN in VASP, lined up by the atoms' potentials in each slab's middle, and followed to the interface along any field there.", "check_against_measurements": {"summary": "The valence offsets were compared with published measurements on 103 pairs, whatever face was measured, and the conduction offsets on 40, many of them derived from measured gaps. They were 0.91 and 0.93 eV off (root mean square). Half of the valence offsets were within 0.38 eV, but 19 missed by over 1 eV, and the worst by 3.9 eV. Sorted afterwards, those with a face that is said to be made neutral by a partly filled plane, or with a warning of a field, did no better than predicting no change, and those with a gap of over 6 eV were about 1.2 eV off. The work and the dipole are unchecked. About a fifth of the library was added after this comparison: most of its magnets, ordered alloys and semimetals, every crystal of over 24 atoms, and those with Pr, Nd or a noble gas.", "properties": {"valence offset": {"bar": "missed, with a mean error in a change of 0.92 eV, against a bar of 0.35 and 1.76 for predicting no change", "least_change_taken_as_resolved": "0.95 eV"}, "conduction offset": {"bar": "missed, with a mean error in a change of 0.70 eV, against a bar of 0.35 and 1.42 for predicting no change", "least_change_taken_as_resolved": "0.95 eV"}}}, "known_limit": "Our DFT code often warns that a k-mesh, which is shifted off Γ, lacks the crystal's symmetry. For 107 bulk crystals with that warning, the HSE06 gaps were within 0.1 eV of VASP's. Its effect on the slabs is untested.", "warnings": ["Nothing tests whether the two crystals would react, or whether this interface could be grown. Other faces, endings or oxygen contents can give very different values."], "substrate": {"formula": "ZnTe", "space_group": "F-43m", "lattice_lengths_A": [6.085, 6.085, 6.085], "face": "(110)", "cells_in_the_ending": 1, "outer_planes_before_relaxing": "ZnTe, ZnTe at 2.2 Å", "hse06_gap_eV": 2.03, "r2scan_rvv10_gap_without_spin_orbit_coupling_eV": 1.83, "spin_orbit_coupling_included": true, "bare_ionisation_energy_eV": 5.37, "bare_electron_affinity_eV": 3.34}, "film": {"formula": "CaTe", "space_group": "Fm-3m", "lattice_lengths_A": [6.36, 6.36, 6.36], "face": "(100)", "cells_in_the_ending": 1, "outer_planes_before_relaxing": "CaTe, CaTe at 3.2 Å", "note": "The lattice lengths are the unstrained crystal's, and the bare levels the strained film's.", "hse06_gap_eV": 2.02, "r2scan_rvv10_gap_without_spin_orbit_coupling_eV": 1.9, "spin_orbit_coupling_included": true, "bare_ionisation_energy_eV": 4.64, "bare_electron_affinity_eV": 2.61}, "fit": "4 cells of CaTe(100) on 3 of ZnTe(110), with [001] along [001], in 78.6 Å² and 102 atoms; the film is strained by +1.5% and −4.3% in the plane and +0.7% along its normal", "values": {"valence_offset_eV": -0.01, "conduction_offset_eV": -0.02, "work_of_separation_J_per_m2": 0.21, "shortest_distance_across_A": 2.8, "interface_dipole_eV": -0.74, "alignment": "between types I and II, as the two valence edges are nearly level"}, "standard_errors": {}, "definitions": {"valence_offset_eV": "The film's valence edge less the substrate's.", "conduction_offset_eV": "The film's conduction edge less the substrate's.", "work_of_separation_J_per_m2": "The energy to part the interface into two relaxed slabs, with the film still strained.", "shortest_distance_across_A": "The shortest distance between an atom of the substrate and one of the film.", "interface_dipole_eV": "How far joining raises the film's levels against the substrate's, from where a common vacuum level puts them."}, "search": ["the learned potential PET-MAD, with D3's dispersion, relaxed 32 placings, and has a work of separation of 0.23 J/m² for this one", "ZnTe ends, before relaxing and in one cell of its face, in ZnTe, ZnTe at 2.2 Å", "CaTe ends, before relaxing and in one cell of its face, in CaTe, CaTe at 3.2 Å"], "other_endings": [], "bonding": "shortest distance across 2.80 Å (Te–Zn, the film's atom first); contacts within 1.17 times their covalent radii and 0.7 Å of both atoms' shortest: Te–Zn 1.3 per nm² at 2.80 Å, Ca–Te 1.3 per nm² at 3.38 Å", "structure": {"cell_A": [[0.0, 6.085, 0.0], [-12.909, 0.0, 0.0], [0.0, 0.0, 50.4]], "symbols": "Zn Te Zn Te Zn Te Zn Te Zn Te Zn Te Zn Te Zn Te Zn Te Zn Te Zn Te Zn Te Zn Te Zn Te Zn Te Zn Te Zn Te Zn Te Zn Te Zn Te Zn Te Zn Te Zn Te Zn Te Zn Te Zn Te Zn Te Ca Te Ca Te Ca Te Ca Te Ca Te Ca Te Ca Te Ca Te Ca Te Ca Te Ca Te Ca Te Ca Te Ca Te Ca Te Ca Te Ca Te Ca Te Ca Te Ca Te Ca Te Ca Te Ca Te Ca Te", "substrate_atoms": 54, "positions_from_the_learned_potential_A": [[-8.61, 5.62, 7.53], [-6.46, 4.4, 6.8], [-6.46, 3.06, 9.06], [-8.61, 1.53, 9.16], [-8.61, 6.07, 11.31], [-6.45, 4.55, 11.27], [-6.45, 3.04, 13.43], [-8.61, 1.52, 13.43], [-8.61, 0.0, 15.58], [-6.45, 4.56, 15.58], [-6.45, 3.04, 17.74], [-8.61, 1.52, 17.74], [-8.6, 0.02, 19.9], [-6.45, 4.57, 19.86], [-6.52, 3.1, 22.03], [-8.6, 1.52, 22.08], [-8.6, 0.0, 24.23], [-6.53, 4.47, 24.25], [-4.31, 5.62, 7.53], [-2.15, 4.4, 6.8], [-2.15, 3.06, 9.06], [-4.31, 1.53, 9.16], [-4.3, 6.07, 11.31], [-2.15, 4.55, 11.27], [-2.15, 3.04, 13.43], [-4.3, 1.52, 13.43], [-4.3, 0.0, 15.58], [-2.15, 4.56, 15.58], [-2.15, 3.04, 17.74], [-4.3, 1.52, 17.74], [-4.3, 6.08, 19.86], [-2.15, 4.54, 19.92], [-2.15, 2.98, 22.06], [-4.34, 1.54, 22.01], [-4.33, 5.64, 23.66], [-2.15, 4.4, 24.29], [-0.01, 5.62, 7.53], [-10.76, 4.4, 6.8], [-10.76, 3.06, 9.06], [-0.0, 1.53, 9.16], [-12.91, 6.07, 11.31], [-10.76, 4.55, 11.27], [-10.76, 3.04, 13.43], [0.0, 1.52, 13.43], [0.0, 0.0, 15.58], [-10.76, 4.56, 15.58], [-10.76, 3.04, 17.74], [0.0, 1.52, 17.74], [-12.91, 6.08, 19.86], [-10.75, 4.57, 19.87], [-10.69, 3.1, 22.03], [-12.87, 1.54, 22.02], [-12.88, 5.63, 23.66], [-10.68, 4.47, 24.25], [-2.17, 0.74, 43.42], [-2.17, 3.78, 43.6], [-2.17, 3.78, 40.38], [-2.17, 0.74, 40.32], [-2.18, 0.74, 37.15], [-2.18, 3.78, 37.15], [-2.18, 3.78, 33.95], [-2.18, 0.74, 33.95], [-2.18, 0.75, 30.71], [-2.18, 3.8, 30.8], [-2.18, 3.81, 27.57], [-2.17, 0.78, 27.52], [-8.63, 0.74, 43.42], [-8.63, 3.78, 43.6], [-8.62, 3.78, 40.38], [-8.63, 0.74, 40.32], [-8.63, 0.74, 37.15], [-8.63, 3.78, 37.15], [-8.63, 3.78, 33.95], [-8.63, 0.74, 33.95], [-8.63, 0.74, 30.76], [-8.63, 3.79, 30.64], [-8.64, 3.83, 27.32], [-8.62, 0.81, 26.94], [-5.4, 3.78, 43.42], [-5.4, 0.74, 43.6], [-5.4, 0.74, 40.38], [-5.4, 3.78, 40.32], [-5.4, 3.78, 37.15], [-5.4, 0.74, 37.15], [-5.4, 0.74, 33.95], [-5.4, 3.78, 33.95], [-5.4, 3.78, 30.79], [-5.44, 0.73, 30.79], [-5.36, 0.73, 27.65], [-5.37, 3.77, 27.73], [-11.85, 3.78, 43.42], [-11.85, 0.74, 43.6], [-11.85, 0.74, 40.38], [-11.86, 3.78, 40.32], [-11.86, 3.78, 37.15], [-11.86, 0.74, 37.15], [-11.86, 0.74, 33.95], [-11.86, 3.78, 33.95], [-11.87, 3.78, 30.79], [-11.81, 0.74, 30.79], [-11.89, 0.74, 27.66], [-11.89, 3.77, 27.72]], "relaxed_positions_A": [[-8.61, 5.62, 7.53], [-6.46, 4.4, 6.8], [-6.46, 3.06, 9.06], [-8.61, 1.53, 9.16], [-8.61, 6.07, 11.31], [-6.45, 4.55, 11.27], [-6.45, 3.04, 13.43], [-8.61, 1.52, 13.43], [-8.61, 0.0, 15.58], [-6.45, 4.56, 15.58], [-6.45, 3.04, 17.74], [-8.61, 1.52, 17.74], [-8.61, 0.01, 19.91], [-6.46, 4.57, 19.86], [-6.53, 3.1, 22.03], [-8.61, 1.52, 22.07], [-8.61, -0.02, 24.22], [-6.52, 4.46, 24.24], [-4.31, 5.62, 7.53], [-2.15, 4.4, 6.8], [-2.15, 3.06, 9.06], [-4.31, 1.53, 9.16], [-4.3, 6.07, 11.31], [-2.15, 4.55, 11.27], [-2.15, 3.04, 13.43], [-4.3, 1.52, 13.43], [-4.3, 0.0, 15.58], [-2.15, 4.56, 15.58], [-2.15, 3.04, 17.74], [-4.3, 1.52, 17.74], [-4.3, 6.07, 19.87], [-2.15, 4.54, 19.91], [-2.15, 2.98, 22.08], [-4.34, 1.53, 22.01], [-4.32, 5.63, 23.66], [-2.15, 4.39, 24.3], [-0.01, 5.62, 7.53], [-10.76, 4.4, 6.8], [-10.76, 3.06, 9.06], [-0.0, 1.53, 9.16], [-12.91, 6.07, 11.31], [-10.76, 4.55, 11.27], [-10.76, 3.04, 13.43], [0.0, 1.52, 13.43], [0.0, 0.0, 15.58], [-10.76, 4.56, 15.58], [-10.76, 3.04, 17.74], [0.0, 1.52, 17.74], [-12.91, 6.07, 19.87], [-10.76, 4.57, 19.86], [-10.69, 3.1, 22.03], [-12.87, 1.53, 22.01], [-12.89, 5.63, 23.66], [-10.69, 4.45, 24.24], [-2.17, 0.75, 43.45], [-2.17, 3.8, 43.63], [-2.17, 3.79, 40.4], [-2.17, 0.75, 40.34], [-2.18, 0.75, 37.18], [-2.18, 3.79, 37.18], [-2.18, 3.79, 33.98], [-2.18, 0.75, 33.98], [-2.18, 0.76, 30.74], [-2.18, 3.8, 30.83], [-2.18, 3.81, 27.64], [-2.18, 0.78, 27.52], [-8.62, 0.75, 43.45], [-8.62, 3.8, 43.63], [-8.62, 3.79, 40.4], [-8.63, 0.75, 40.34], [-8.63, 0.75, 37.18], [-8.63, 3.79, 37.18], [-8.63, 3.79, 33.98], [-8.63, 0.75, 33.98], [-8.63, 0.75, 30.82], [-8.63, 3.79, 30.67], [-8.63, 3.84, 27.42], [-8.63, 0.81, 26.9], [-5.4, 3.79, 43.45], [-5.4, 0.75, 43.63], [-5.39, 0.75, 40.4], [-5.4, 3.8, 40.34], [-5.4, 3.79, 37.18], [-5.4, 0.75, 37.18], [-5.4, 0.75, 33.98], [-5.4, 3.79, 33.98], [-5.39, 3.79, 30.82], [-5.44, 0.74, 30.81], [-5.36, 0.74, 27.68], [-5.38, 3.78, 27.74], [-11.85, 3.79, 43.45], [-11.85, 0.75, 43.63], [-11.85, 0.75, 40.4], [-11.85, 3.8, 40.34], [-11.86, 3.79, 37.18], [-11.86, 0.75, 37.18], [-11.86, 0.75, 33.98], [-11.86, 3.79, 33.98], [-11.87, 3.79, 30.82], [-11.82, 0.74, 30.81], [-11.9, 0.75, 27.68], [-11.89, 3.78, 27.74]], "largest_force_eV_per_A": 0.044}, "run_times": ["structure search with the learned potential PET-MAD and D3 (102 atoms): 113 s on 16 vCPUs (AMD EPYC).", "r²SCAN+rVV10 potentials and edges of a bulk crystal in our DFT code, 2 runs (2 atoms): 4 s each on 16 vCPUs (AMD EPYC).", "HSE06 band edges of a bulk crystal in our DFT code, 2 runs (2 atoms): 4 to 26 s each on 16 vCPUs (AMD EPYC, Intel Xeon).", "r²SCAN+rVV10 relaxation of a slab in our DFT code, 3 runs (48 to 102 atoms): 39 to 210 s each on 16 vCPUs (AMD EPYC, Intel Xeon).", "r²SCAN+rVV10 single point of a slab in our DFT code, 3 runs (48 to 102 atoms): 33 to 114 s each on 16 vCPUs (AMD EPYC, Intel Xeon)."]}